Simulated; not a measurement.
{"material": "I4mm Pb₂ZrTiO₆(110) [perovskite (100)] on P-4m2 AlGaAs₂(001) [zincblende (100)]", "family": "junctions of semiconductors and insulators", "design": {"substrate": "AlGaAs2", "film": "Pb2ZrTiO6", "fit": 1}, "method": "One abrupt interface between two stoichiometric slabs in vacuum, at 0 K, with the film strained to the substrate. Indices are on the axes of each space group's standard setting. Each crystal was relaxed beforehand in r²SCAN+rVV10 in VASP. The learned potential PET-MAD ranked its faces and endings, and with D3 chose the arrangement, and but for magnetic metals and some other magnets set the film's thinning and inner displacements and each slab's far face, which DFT holds as they are. r²SCAN+rVV10 in our DFT code (PAW, 480 eV, dipole correction) relaxed up to 6 Å on each side of the interface, and the same atoms of each slab alone, for up to three pairs of endings. The values are those of the pair with the highest work of separation less the cost of its two cuts, which is the potential's less what the bare slabs gain in DFT. Band edges are those of the unstrained bulk crystals in HSE06, plus any spin–orbit shift, lined up by the atoms' potentials in each slab's middle, and followed to the interface along any field there. The spin–orbit shifts of Pb₂ZrTiO₆ are HSE06's own, on that build. They're how far the whole zone's edges move, against the mean potential, when the coupling is turned on. The spin–orbit shifts of AlGaAs₂ are from r²SCAN in VASP.", "check_against_measurements": {"summary": "The valence offsets were compared with published measurements on 103 pairs, whatever face was measured, and the conduction offsets on 40, many of them derived from measured gaps. They were 0.91 and 0.93 eV off (root mean square). Half of the valence offsets were within 0.38 eV, but 19 missed by over 1 eV, and the worst by 3.9 eV. Sorted afterwards, those with a face that is said to be made neutral by a partly filled plane, or with a warning of a field, did no better than predicting no change, and those with a gap of over 6 eV were about 1.2 eV off. The work and the dipole are unchecked. About a fifth of the library was added after this comparison: most of its magnets, ordered alloys and semimetals, every crystal of over 24 atoms, and those with Pr, Nd or a noble gas.", "properties": {"valence offset": {"bar": "missed, with a mean error in a change of 0.92 eV, against a bar of 0.35 and 1.76 for predicting no change", "least_change_taken_as_resolved": "0.95 eV"}, "conduction offset": {"bar": "missed, with a mean error in a change of 0.70 eV, against a bar of 0.35 and 1.42 for predicting no change", "least_change_taken_as_resolved": "0.95 eV"}}}, "known_limit": "Our DFT code often warns that a k-mesh, which is shifted off Γ, lacks the crystal's symmetry. For 107 bulk crystals with that warning, the HSE06 gaps were within 0.1 eV of VASP's. Its effect on the slabs is untested.", "warnings": ["Under this face, AlGaAs₂'s ordered cell has planes with unlike shares of Ga and Al, where a random alloy's are alike. So its bare levels and the values belong to this ordering and ending, and needn't be the alloy's.", "AlGaAs₂ is a small ordered cell, which stands for a crystal whose mixed atoms are usually disordered. Its gap and band edges may differ from a random one's by a few tenths of an eV.", "Pb₂ZrTiO₆ is a small ordered cell, which stands for a crystal whose mixed atoms are usually disordered. Its gap and band edges may differ from a random one's by a few tenths of an eV.", "Nothing tests how far the two crystals would react in time, or whether this interface could be grown. Other faces, endings or oxygen contents can give very different values."], "caution": "Some of these results are doubtful; see the notes after them.", "substrate": {"formula": "AlGaAs2", "space_group": "P-4m2", "lattice_lengths_A": [3.996, 3.996, 5.672], "face": "(001)", "cells_in_the_ending": 2, "outer_planes_before_relaxing": "Ga, As₂ at 1.4 Å, Al₂ at 2.8 Å", "on_the_relaxed_bare_face": "each element's outermost atom lies at a depth of 0.0 Å for Ga, 0.1 Å for As and 1.6 Å for Al", "hse06_gap_eV": 1.75, "r2scan_rvv10_gap_without_spin_orbit_coupling_eV": 1.46, "spin_orbit_coupling_included": true, "bare_ionisation_energy_eV": 5.21, "bare_electron_affinity_eV": 3.46}, "film": {"formula": "Pb2ZrTiO6", "space_group": "I4mm", "lattice_lengths_A": [5.683, 5.683, 8.287], "face": "(110)", "cells_in_the_ending": 1, "outer_planes_before_relaxing": "ZrTiO₄, Pb₂O₂ at 2.0 Å", "on_the_relaxed_bare_face": "each element's outermost atom lies at a depth of 0.0 Å for O, 0.1 Å for Zr, 0.2 Å for Ti and 1.8 Å for Pb", "note": "The lattice lengths are the unstrained crystal's, and the bare levels the strained film's.", "hse06_gap_eV": 3.11, "r2scan_rvv10_gap_without_spin_orbit_coupling_eV": 2.58, "spin_orbit_coupling_included": true, "bare_ionisation_energy_eV": 5.67, "bare_electron_affinity_eV": 2.55}, "fit": "1 cell of Pb₂ZrTiO₆(110) on 2 of AlGaAs₂(001), with [1-1-1] along [110], in 31.9 Å² and 82 atoms; the film is strained by −0.6% and −3.6% in the plane and +2.8% along its normal", "values": {"valence_offset_eV": null, "conduction_offset_eV": null, "work_of_separation_J_per_m2": null, "shortest_distance_across_A": null, "interface_dipole_eV": null, "alignment": null}, "standard_errors": {"valence_offset_eV": null, "conduction_offset_eV": null, "interface_dipole_eV": null}, "definitions": {"valence_offset_eV": "The film's valence edge less the substrate's.", "conduction_offset_eV": "The film's conduction edge less the substrate's.", "work_of_separation_J_per_m2": "The energy to part the interface into two relaxed slabs, with the film still strained.", "shortest_distance_across_A": "The shortest distance between an atom of the substrate and one of the film.", "interface_dipole_eV": "How far joining raises the film's levels against the substrate's, from where a common vacuum level puts them.", "standard_errors": "Rough allowances for tied endings, a field in a slab, charge in r²SCAN's bands or a semimetal's gap on the k-mesh. They aren't statistical, and leave out the method's own error."}, "search": ["AlGaAs₂(001) is made neutral by a partly filled outer plane, and ends, before relaxing and in 2 cells of its face, in Ga, As₂ at 1.4 Å, Al₂ at 2.8 Å", "Pb₂ZrTiO₆ ends, before relaxing and in one cell of its face, in ZrTiO₄, Pb₂O₂ at 2.0 Å", "AlGaAs₂'s indices are on its ordered cell's axes, and its (001) is the (100) face of its parent zincblende", "Pb₂ZrTiO₆'s indices are on its ordered cell's axes, and its (110) is the (100) face of its parent perovskite"], "other_endings": null, "bonding": null, "structure": {"cell_A": [[3.996, 3.996, 0.0], [-3.996, 3.996, 0.0], [0.0, 0.0, 56.0]], "symbols": "Ga As As Al Al As As Ga Ga As As Al Al As As Ga Ga As As Al Al As As Ga Ga As As Al Al As As Ga O Pb Pb O Zr Ti O O O O O Pb Pb O Zr Ti O O O O O Pb Pb O Zr Ti O O O O O Pb Pb O Zr Ti O O O O O Pb Pb O Zr Ti O O O O", "substrate_atoms": 32, "positions_from_the_learned_potential_A": [[4.0, 4.0, 7.4], [0.0, 5.71, 7.45], [-0.0, 2.28, 7.45], [-2.0, 5.99, 8.94], [2.0, 5.99, 8.94], [2.0, 3.99, 10.38], [-2.0, 3.99, 10.38], [0.0, 0.0, 11.79], [0.0, 4.0, 11.79], [0.0, 5.99, 13.21], [0.0, 2.0, 13.21], [2.0, 2.0, 14.63], [-2.0, 2.0, 14.63], [2.0, 4.0, 16.04], [-2.0, 4.0, 16.04], [0.0, 0.0, 17.46], [0.0, 4.0, 17.46], [0.0, 5.99, 18.89], [0.0, 2.0, 18.89], [2.0, 2.0, 20.3], [-2.0, 2.0, 20.3], [2.0, 4.0, 21.72], [-2.0, 4.0, 21.72], [0.0, 0.0, 23.16], [-0.0, 4.0, 23.13], [-0.0, 5.97, 24.55], [0.0, 2.02, 24.55], [2.0, 2.02, 25.97], [2.0, 5.97, 25.97], [2.29, 3.99, 27.43], [-2.28, 3.99, 27.36], [0.01, 3.99, 27.98], [-1.93, 3.58, 48.6], [0.29, 6.1, 48.59], [0.06, 2.36, 48.57], [1.6, 4.17, 48.49], [-2.05, 4.09, 46.61], [1.98, 4.07, 46.65], [-1.74, 6.08, 46.73], [1.38, 5.94, 46.51], [-0.17, 0.39, 46.7], [-0.07, 3.48, 46.54], [1.79, 3.94, 44.61], [0.04, 2.22, 44.51], [0.12, 6.13, 44.47], [-2.12, 3.9, 44.5], [1.97, 4.06, 42.51], [-2.01, 4.06, 42.51], [1.82, 6.04, 42.5], [1.8, 1.91, 42.49], [-0.16, 3.91, 42.5], [-0.03, 7.85, 42.5], [-2.14, 3.9, 40.49], [0.12, 6.23, 40.49], [0.12, 2.23, 40.4], [1.85, 3.91, 40.38], [-2.02, 4.06, 38.38], [1.99, 4.06, 38.38], [1.82, 2.04, 38.37], [1.8, 5.91, 38.36], [3.84, 3.91, 38.37], [-0.03, 3.85, 38.36], [1.86, 3.9, 36.36], [0.12, 2.23, 36.36], [0.12, 6.23, 36.27], [-2.15, 3.91, 36.25], [1.98, 4.06, 34.29], [-1.98, 4.07, 34.27], [1.64, 6.05, 34.27], [-1.91, 5.92, 34.26], [-0.14, 3.72, 34.37], [-0.01, 0.14, 34.15], [-1.91, 3.93, 32.27], [0.11, 6.11, 32.23], [0.02, 2.15, 32.19], [1.64, 4.02, 32.2], [-2.09, 4.1, 30.23], [2.03, 4.08, 30.34], [1.84, 2.1, 30.35], [1.92, 5.95, 30.33], [3.86, 3.98, 30.48], [-0.02, 4.04, 29.87]], "relaxed_positions_A": [[4.0, 4.0, 7.4], [0.0, 5.71, 7.45], [-0.0, 2.28, 7.45], [-2.0, 5.99, 8.94], [2.0, 5.99, 8.94], [2.0, 3.99, 10.38], [-2.0, 3.99, 10.38], [0.0, 0.0, 11.79], [0.0, 4.0, 11.79], [0.0, 5.99, 13.21], [0.0, 2.0, 13.21], [2.0, 2.0, 14.63], [-2.0, 2.0, 14.63], [2.0, 4.0, 16.04], [-2.0, 4.0, 16.04], [0.0, 0.0, 17.46], [0.0, 4.0, 17.46], [0.0, 5.99, 18.89], [0.0, 2.0, 18.89], [2.0, 2.0, 20.3], [-2.0, 2.0, 20.3], [2.0, 4.0, 21.72], [-2.0, 4.0, 21.72], [0.0, 0.0, 23.14], [-0.0, 4.0, 23.12], [0.01, 5.98, 24.54], [0.01, 2.01, 24.54], [2.01, 2.02, 25.96], [2.0, 5.96, 25.96], [2.29, 3.99, 27.44], [-2.25, 3.99, 27.35], [0.02, 3.99, 28.03], [-1.94, 3.59, 48.62], [0.28, 6.1, 48.61], [0.05, 2.37, 48.59], [1.59, 4.18, 48.51], [-2.06, 4.09, 46.63], [1.97, 4.07, 46.67], [-1.76, 6.08, 46.75], [1.37, 5.94, 46.53], [-0.18, 0.4, 46.72], [-0.08, 3.49, 46.56], [1.78, 3.94, 44.63], [0.03, 2.23, 44.53], [0.11, 6.13, 44.49], [-2.14, 3.9, 44.52], [1.96, 4.06, 42.53], [-2.02, 4.06, 42.53], [1.81, 6.04, 42.52], [1.79, 1.91, 42.51], [-0.17, 3.91, 42.52], [-0.05, 7.85, 42.52], [-2.15, 3.9, 40.51], [0.11, 6.23, 40.51], [0.11, 2.24, 40.42], [1.83, 3.91, 40.4], [-2.03, 4.06, 38.4], [1.98, 4.06, 38.4], [1.81, 2.05, 38.39], [1.79, 5.91, 38.38], [3.82, 3.91, 38.39], [-0.05, 3.86, 38.38], [1.84, 3.9, 36.38], [0.11, 2.24, 36.38], [0.11, 6.23, 36.29], [-2.16, 3.91, 36.27], [1.97, 4.06, 34.31], [-1.99, 4.07, 34.28], [1.62, 6.06, 34.29], [-1.89, 5.93, 34.29], [-0.15, 3.71, 34.39], [-0.02, 0.17, 34.16], [-1.89, 3.96, 32.29], [0.06, 6.09, 32.24], [-0.01, 2.13, 32.2], [1.62, 4.02, 32.22], [-2.11, 4.09, 30.25], [2.01, 4.08, 30.36], [1.83, 2.11, 30.35], [1.92, 5.95, 30.35], [3.84, 3.99, 30.52], [-0.03, 4.06, 29.9]], "largest_force_eV_per_A": 0.073}, "notes_on_the_results": {"warnings": ["AlGaAs₂'s bare levels, and so the dipole, are those of its partly filled plane, and may be far from a real surface's. So may the line-up, where the crystals hardly bond.", "The slab of Pb₂ZrTiO₆ carries a field. The values are less sure for that.", "Alone, the slab of AlGaAs₂ has rearranged, moving an atom of Ga by 1.2 Å, much as in the joined cell. Its bare levels are that slab's, and the work is measured against it.", "In the joined cell, through much of the slab of Pb₂ZrTiO₆, some distances between neighbours have changed by about 0.3 Å beyond any strain, so it may no longer have the structure that is named.", "The comparison with measurements had no search of the whole zone, and took every spin–orbit shift from r²SCAN, so it doesn't test how the edges of Pb₂ZrTiO₆ are found here."], "why_null": "Values of valence_offset_eV, conduction_offset_eV, work_of_separation_J_per_m2, shortest_distance_across_A, interface_dipole_eV, alignment, other_endings and bonding that aren't known to be sound are left out."}, "run_times": ["structure search with the learned potential PET-MAD and D3 (82 atoms): 298 s on 16 vCPUs (AMD EPYC).", "r²SCAN+rVV10 potentials and edges of a bulk crystal in our DFT code, 2 runs (4 to 10 atoms): 7 s each on 16 vCPUs (AMD EPYC, Intel Xeon).", "HSE06 band edges of a bulk crystal in our DFT code, 2 runs (4 to 10 atoms): 9 to 39 s each on 16 vCPUs (AMD EPYC, Intel Xeon).", "r²SCAN+rVV10 relaxation of a slab in our DFT code, 5 runs (32 to 82 atoms): 43 to 331 s each on 16 vCPUs (Intel Xeon).", "r²SCAN+rVV10 single point of a slab in our DFT code, 5 runs (32 to 82 atoms): 19 to 247 s each on 16 vCPUs (Intel Xeon).", "HSE06 band edges of AlGaAs₂, at listed points and over the zone, in our DFT code (4 atoms): 11 s on 16 vCPUs (AMD EPYC).", "HSE06 band edges of Pb₂ZrTiO₆, at listed points and over the zone, in our DFT code (10 atoms): 21 s on 16 vCPUs (AMD EPYC).", "HSE06 band edges of Pb₂ZrTiO₆ over the zone, without and with spin–orbit coupling, each started from r²SCAN, in our DFT code (10 atoms): 351 s on 16 vCPUs (Intel Xeon)."]}